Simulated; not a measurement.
{"material": "P3₁21 Te(10-10) on R-3m SrNiF₆(11-20)", "family": "junctions of semiconductors and insulators", "design": {"substrate": "SrNiF6", "film": "Te", "fit": 1}, "method": "One abrupt interface between two stoichiometric slabs in vacuum, at 0 K, with the film strained to the substrate. Indices are on the axes of each space group's standard setting. Each crystal was relaxed beforehand in r²SCAN+rVV10 in VASP. The learned potential PET-MAD ranked its faces and endings, and with D3 chose the arrangement, and but for magnetic metals and some other magnets set the film's thinning and inner displacements and each slab's far face, which DFT holds as they are. r²SCAN+rVV10 in our DFT code (PAW, 480 eV, dipole correction) relaxed up to 6 Å on each side of the interface, and the same atoms of each slab alone, for up to three pairs of endings. The values are those of the pair with the highest work of separation less the cost of its two cuts, which is the potential's less what the bare slabs gain in DFT. Band edges are those of the unstrained bulk crystals in HSE06, plus any spin–orbit shift from r²SCAN in VASP, lined up by the atoms' potentials in each slab's middle, and followed to the interface along any field there.", "check_against_measurements": {"summary": "The valence offsets were compared with published measurements on 103 pairs, whatever face was measured, and the conduction offsets on 40, many of them derived from measured gaps. They were 0.91 and 0.93 eV off (root mean square). Half of the valence offsets were within 0.38 eV, but 19 missed by over 1 eV, and the worst by 3.9 eV. Sorted afterwards, those with a face that is said to be made neutral by a partly filled plane, or with a warning of a field, did no better than predicting no change, and those with a gap of over 6 eV were about 1.2 eV off. The work and the dipole are unchecked. About a fifth of the library was added after this comparison: most of its magnets, ordered alloys and semimetals, every crystal of over 24 atoms, and those with Pr, Nd or a noble gas.", "properties": {"valence offset": {"bar": "missed, with a mean error in a change of 0.92 eV, against a bar of 0.35 and 1.76 for predicting no change", "least_change_taken_as_resolved": "0.95 eV"}, "conduction offset": {"bar": "missed, with a mean error in a change of 0.70 eV, against a bar of 0.35 and 1.42 for predicting no change", "least_change_taken_as_resolved": "0.95 eV"}}}, "warnings": ["Nothing tests how far the two crystals would react in time, or whether this interface could be grown. Other faces, endings or oxygen contents can give very different values."], "caution": "Some of these results are doubtful; see the notes after them.", "substrate": {"formula": "SrNiF6", "space_group": "R-3m", "lattice_lengths_A": [7.042, 7.042, 6.602], "face": "(11-20)", "cells_in_the_ending": 1, "outer_planes_before_relaxing": "F₂, SrNiF₂ at 1.2 Å, F₂ at 2.5 Å", "on_the_relaxed_bare_face": "each element's outermost atom lies at a depth of 0.0 Å for F, 1.2 Å for Ni and 1.4 Å for Sr", "hse06_gap_eV": 3.84, "r2scan_rvv10_gap_without_spin_orbit_coupling_eV": 2.03, "spin_orbit_coupling_included": true, "bare_ionisation_energy_eV": 10.81, "bare_electron_affinity_eV": 6.98}, "film": {"formula": "Te", "space_group": "P3_121", "lattice_lengths_A": [4.467, 4.467, 5.95], "face": "(10-10)", "cells_in_the_ending": 1, "outer_planes_before_relaxing": "Te, Te at 1.0 Å, Te at 2.1 Å", "note": "The lattice lengths are the unstrained crystal's, and the bare levels the strained film's.", "hse06_gap_eV": 0.41, "r2scan_rvv10_gap_without_spin_orbit_coupling_eV": 0.34, "spin_orbit_coupling_included": true, "bare_ionisation_energy_eV": 4.71, "bare_electron_affinity_eV": 4.3}, "fit": "3 cells of Te(10-10) on 3 of SrNiF₆(11-20), with [1-210] along [1-10-1], in 80.5 Å² and 198 atoms; the film is strained by +3.5% and −2.5% in the plane and +0.5% along its normal", "values": {"valence_offset_eV": 3.44, "conduction_offset_eV": 0.01, "work_of_separation_J_per_m2": 0.49, "shortest_distance_across_A": 2.7, "interface_dipole_eV": -2.67, "alignment": "between types I and II, as the two conduction edges are nearly level"}, "standard_errors": {"valence_offset_eV": 0.2, "conduction_offset_eV": 0.2, "interface_dipole_eV": 0.2}, "definitions": {"valence_offset_eV": "The film's valence edge less the substrate's.", "conduction_offset_eV": "The film's conduction edge less the substrate's.", "work_of_separation_J_per_m2": "The energy to part the interface into two relaxed slabs, with the film still strained.", "shortest_distance_across_A": "The shortest distance between an atom of the substrate and one of the film.", "interface_dipole_eV": "How far joining raises the film's levels against the substrate's, from where a common vacuum level puts them.", "standard_errors": "Rough allowances for tied endings, a field in a slab, charge in r²SCAN's bands or a semimetal's gap on the k-mesh. They aren't statistical, and leave out the method's own error."}, "search": ["the learned potential PET-MAD, with D3's dispersion, relaxed 32 placings, and has a work of separation of 0.78 J/m² for this one", "SrNiF₆ ends, before relaxing and in one cell of its face, in F₂, SrNiF₂ at 1.2 Å, F₂ at 2.5 Å", "Te ends, before relaxing and in one cell of its face, in Te, Te at 1.0 Å, Te at 2.1 Å", "Te is chiral, and the search may have laid it in either hand"], "other_endings": [], "bonding": "shortest distance across 2.70 Å (Te–F, the film's atom first); contacts within 1.17 times their covalent radii and 0.7 Å of both atoms' shortest: none", "structure": {"cell_A": [[4.623, 0.0, 0.0], [0.181, 17.417, 0.0], [0.0, 0.0, 57.6]], "symbols": "F F Sr Ni F F F F F F Sr Ni F F F F F F Sr Ni F F F F F F Sr Ni F F F F F F Sr Ni F F F F F F Sr Ni F F F F F F Sr Ni F F F F F F Sr Ni F F F F F F Sr Ni F F F F F F Sr Ni F F F F F F Sr Ni F F F F F F Sr Ni F F F F F F Sr Ni F F F F F F Sr Ni F F F F F F Sr Ni F F F F F F Sr Ni F F F F F F Sr Ni F F F F F F Sr Ni F F F F Te Te Te Te Te Te Te Te Te Te Te Te Te Te Te Te Te Te Te Te Te Te Te Te Te Te Te Te Te Te Te Te Te Te Te Te Te Te Te Te Te Te Te Te Te Te Te Te Te Te Te Te Te Te", "substrate_atoms": 144, "positions_from_the_learned_potential_A": [[3.39, 0.7, 7.04], [4.35, 5.13, 7.05], [3.88, 2.91, 8.44], [0.83, 5.81, 8.24], [1.64, 4.23, 8.21], [1.49, 1.6, 8.24], [4.37, 5.17, 9.52], [3.42, 0.64, 9.51], [2.68, 3.53, 10.65], [0.45, 2.3, 10.66], [3.14, 5.81, 11.85], [1.57, 2.91, 11.89], [2.32, 1.3, 11.87], [0.82, 4.51, 11.89], [0.44, 2.3, 13.11], [2.71, 3.51, 13.11], [3.45, 0.61, 14.18], [4.32, 5.2, 14.18], [3.88, 2.9, 15.41], [0.83, 5.81, 15.41], [1.57, 4.19, 15.41], [1.58, 1.62, 15.41], [4.32, 5.2, 16.63], [3.45, 0.61, 16.63], [2.71, 3.51, 17.7], [0.44, 2.3, 17.7], [3.14, 5.81, 18.93], [1.57, 2.9, 18.93], [2.31, 1.28, 18.93], [0.84, 4.52, 18.93], [0.44, 2.3, 20.15], [2.71, 3.51, 20.15], [3.45, 0.61, 21.22], [4.32, 5.2, 21.22], [3.87, 2.89, 22.29], [0.83, 5.8, 22.45], [1.62, 4.21, 22.46], [1.52, 1.61, 22.5], [4.35, 5.1, 23.7], [3.4, 0.66, 23.71], [2.34, 3.4, 24.94], [0.13, 2.31, 25.34], [4.75, 17.32, 25.71], [1.4, 2.97, 26.4], [2.13, 1.31, 26.49], [0.65, 4.64, 26.35], [0.45, 2.52, 27.89], [2.65, 3.74, 27.42], [1.91, 6.51, 7.04], [2.87, 10.93, 7.05], [2.4, 8.72, 8.44], [3.97, 11.62, 8.24], [0.16, 10.03, 8.21], [4.64, 7.4, 8.24], [2.89, 10.98, 9.52], [1.94, 6.44, 9.51], [1.2, 9.33, 10.65], [3.59, 8.11, 10.66], [1.66, 11.61, 11.85], [4.71, 8.71, 11.89], [0.84, 7.1, 11.87], [3.97, 10.32, 11.89], [3.58, 8.1, 13.11], [1.22, 9.32, 13.11], [1.96, 6.41, 14.18], [2.84, 11.0, 14.18], [2.4, 8.71, 15.41], [3.97, 11.61, 15.41], [4.71, 9.99, 15.41], [0.1, 7.42, 15.41], [2.84, 11.0, 16.63], [1.96, 6.41, 16.63], [1.22, 9.32, 17.7], [3.58, 8.1, 17.7], [1.66, 11.61, 18.93], [0.09, 8.71, 18.93], [0.83, 7.09, 18.93], [3.98, 10.33, 18.93], [3.58, 8.1, 20.15], [1.22, 9.32, 20.15], [1.96, 6.41, 21.22], [2.84, 11.0, 21.22], [2.38, 8.71, 22.28], [3.99, 11.6, 22.44], [0.15, 10.0, 22.51], [4.65, 7.4, 22.52], [2.88, 10.93, 23.67], [1.94, 6.47, 23.7], [1.8, 9.09, 25.15], [4.48, 7.55, 25.67], [3.02, 5.64, 25.68], [0.81, 8.73, 26.6], [1.9, 7.37, 27.11], [4.37, 10.11, 26.15], [4.45, 8.4, 28.09], [1.73, 9.96, 27.58], [0.43, 12.32, 7.04], [1.39, 16.74, 7.05], [0.92, 14.52, 8.44], [2.31, 0.01, 8.24], [3.31, 15.84, 8.21], [3.16, 13.21, 8.24], [1.4, 16.78, 9.52], [0.46, 12.25, 9.51], [4.34, 15.14, 10.65], [2.11, 13.91, 10.66], [4.62, 0.0, 11.85], [3.23, 14.52, 11.89], [3.98, 12.91, 11.87], [2.49, 16.13, 11.89], [2.1, 13.91, 13.11], [4.37, 15.12, 13.11], [0.48, 12.22, 14.18], [1.36, 16.81, 14.18], [0.92, 14.51, 15.41], [2.49, 17.42, 15.41], [3.23, 15.8, 15.41], [3.24, 13.23, 15.41], [1.36, 16.81, 16.63], [0.48, 12.22, 16.63], [4.37, 15.12, 17.7], [2.1, 13.91, 17.7], [0.18, 17.42, 18.93], [3.23, 14.51, 18.93], [3.97, 12.9, 18.93], [2.5, 16.13, 18.93], [2.1, 13.91, 20.15], [4.37, 15.12, 20.15], [0.48, 12.22, 21.22], [1.36, 16.81, 21.22], [0.92, 14.51, 22.33], [2.3, 0.01, 22.45], [3.27, 15.82, 22.5], [3.21, 13.2, 22.45], [1.36, 16.78, 23.69], [0.46, 12.26, 23.69], [4.45, 15.04, 24.98], [2.25, 13.87, 24.83], [1.77, 11.62, 25.66], [3.27, 14.44, 26.18], [4.09, 12.8, 26.25], [2.47, 16.06, 26.19], [2.09, 13.69, 27.33], [4.28, 15.07, 27.52], [2.34, 9.94, 50.56], [0.63, 7.97, 49.65], [2.4, 6.06, 48.51], [0.16, 9.89, 46.64], [2.98, 7.97, 45.64], [0.15, 6.03, 44.58], [2.5, 9.89, 42.77], [0.66, 7.97, 41.75], [2.46, 6.03, 40.69], [0.19, 9.89, 38.88], [2.98, 7.97, 37.86], [0.15, 6.03, 36.8], [2.5, 9.89, 34.99], [0.66, 7.97, 33.97], [2.5, 6.08, 32.85], [4.61, 9.96, 31.14], [2.69, 7.96, 30.24], [4.56, 6.16, 29.2], [2.27, 4.14, 50.56], [0.57, 2.16, 49.65], [2.34, 0.25, 48.51], [0.1, 4.09, 46.64], [2.92, 2.16, 45.64], [0.09, 0.22, 44.58], [2.44, 4.08, 42.77], [0.6, 2.16, 41.75], [2.4, 0.22, 40.69], [0.13, 4.08, 38.88], [2.92, 2.16, 37.86], [0.09, 0.22, 36.8], [2.44, 4.08, 34.99], [0.6, 2.16, 33.97], [2.42, 0.25, 32.87], [4.62, 4.16, 31.15], [2.76, 2.22, 30.19], [4.62, 0.38, 29.26], [2.4, 15.75, 50.56], [0.7, 13.78, 49.65], [2.47, 11.86, 48.51], [0.22, 15.7, 46.64], [3.04, 13.77, 45.64], [0.21, 11.84, 44.58], [2.56, 15.7, 42.77], [0.73, 13.77, 41.75], [2.52, 11.84, 40.69], [0.25, 15.7, 38.88], [3.04, 13.77, 37.86], [0.21, 11.84, 36.8], [2.56, 15.7, 34.99], [0.73, 13.77, 33.97], [2.56, 11.89, 32.83], [4.68, 15.72, 31.16], [2.85, 13.75, 30.18], [4.47, 11.8, 29.05]], "relaxed_positions_A": [[3.39, 0.7, 7.04], [4.35, 5.13, 7.05], [3.88, 2.91, 8.44], [0.83, 5.81, 8.24], [1.64, 4.23, 8.21], [1.49, 1.6, 8.24], [4.37, 5.17, 9.52], [3.42, 0.64, 9.51], [2.68, 3.53, 10.65], [0.45, 2.3, 10.66], [3.14, 5.81, 11.85], [1.57, 2.91, 11.89], [2.32, 1.3, 11.87], [0.82, 4.51, 11.89], [0.44, 2.3, 13.11], [2.71, 3.51, 13.11], [3.45, 0.61, 14.18], [4.32, 5.2, 14.18], [3.88, 2.9, 15.41], [0.83, 5.81, 15.41], [1.57, 4.19, 15.41], [1.58, 1.62, 15.41], [4.32, 5.2, 16.63], [3.45, 0.61, 16.63], [2.71, 3.51, 17.7], [0.44, 2.3, 17.7], [3.14, 5.81, 18.93], [1.57, 2.9, 18.93], [2.31, 1.28, 18.93], [0.84, 4.52, 18.93], [0.44, 2.3, 20.15], [2.71, 3.51, 20.15], [3.45, 0.61, 21.22], [4.32, 5.2, 21.22], [3.88, 2.9, 22.42], [0.82, 5.81, 22.45], [1.59, 4.21, 22.47], [1.54, 1.62, 22.46], [4.31, 5.14, 23.67], [3.4, 0.65, 23.69], [2.57, 3.42, 24.87], [0.36, 2.24, 24.97], [4.75, 17.36, 25.74], [1.47, 2.91, 26.2], [2.26, 1.27, 26.31], [0.68, 4.56, 26.13], [0.38, 2.33, 27.49], [2.57, 3.69, 27.38], [1.91, 6.51, 7.04], [2.87, 10.93, 7.05], [2.4, 8.72, 8.44], [3.97, 11.62, 8.24], [0.16, 10.03, 8.21], [4.64, 7.4, 8.24], [2.89, 10.98, 9.52], [1.94, 6.44, 9.51], [1.2, 9.33, 10.65], [3.59, 8.11, 10.66], [1.66, 11.61, 11.85], [4.71, 8.71, 11.89], [0.84, 7.1, 11.87], [3.97, 10.32, 11.89], [3.58, 8.1, 13.11], [1.22, 9.32, 13.11], [1.96, 6.41, 14.18], [2.84, 11.0, 14.18], [2.4, 8.71, 15.41], [3.97, 11.61, 15.41], [4.71, 9.99, 15.41], [0.1, 7.42, 15.41], [2.84, 11.0, 16.63], [1.96, 6.41, 16.63], [1.22, 9.32, 17.7], [3.58, 8.1, 17.7], [1.66, 11.61, 18.93], [0.09, 8.71, 18.93], [0.83, 7.09, 18.93], [3.98, 10.33, 18.93], [3.58, 8.1, 20.15], [1.22, 9.32, 20.15], [1.96, 6.41, 21.22], [2.84, 11.0, 21.22], [2.37, 8.71, 22.39], [3.99, 11.61, 22.43], [0.12, 9.99, 22.49], [4.67, 7.42, 22.48], [2.87, 10.96, 23.65], [1.93, 6.47, 23.71], [1.7, 9.15, 25.01], [4.26, 7.72, 25.39], [3.05, 5.65, 25.73], [0.64, 8.75, 26.44], [1.62, 7.3, 26.88], [4.3, 10.21, 26.04], [4.22, 8.39, 27.85], [1.63, 9.84, 27.48], [0.43, 12.32, 7.04], [1.39, 16.74, 7.05], [0.92, 14.52, 8.44], [2.31, 0.01, 8.24], [3.31, 15.84, 8.21], [3.16, 13.21, 8.24], [1.4, 16.78, 9.52], [0.46, 12.25, 9.51], [4.34, 15.14, 10.65], [2.11, 13.91, 10.66], [4.62, 0.0, 11.85], [3.23, 14.52, 11.89], [3.98, 12.91, 11.87], [2.49, 16.13, 11.89], [2.1, 13.91, 13.11], [4.37, 15.12, 13.11], [0.48, 12.22, 14.18], [1.36, 16.81, 14.18], [0.92, 14.51, 15.41], [2.49, 17.42, 15.41], [3.23, 15.8, 15.41], [3.24, 13.23, 15.41], [1.36, 16.81, 16.63], [0.48, 12.22, 16.63], [4.37, 15.12, 17.7], [2.1, 13.91, 17.7], [0.18, 17.42, 18.93], [3.23, 14.51, 18.93], [3.97, 12.9, 18.93], [2.5, 16.13, 18.93], [2.1, 13.91, 20.15], [4.37, 15.12, 20.15], [0.48, 12.22, 21.22], [1.36, 16.81, 21.22], [0.92, 14.52, 22.43], [2.3, 0.01, 22.44], [3.24, 15.81, 22.47], [3.23, 13.22, 22.44], [1.35, 16.79, 23.67], [0.48, 12.25, 23.67], [4.39, 15.11, 24.86], [2.19, 13.88, 24.78], [1.79, 11.62, 25.7], [3.24, 14.48, 26.1], [4.08, 12.86, 26.15], [2.43, 16.1, 26.11], [2.1, 13.75, 27.26], [4.29, 15.16, 27.37], [2.37, 9.88, 50.57], [0.67, 7.9, 49.66], [2.44, 5.99, 48.52], [0.2, 9.83, 46.65], [3.01, 7.9, 45.65], [0.18, 5.96, 44.59], [2.53, 9.82, 42.78], [0.7, 7.9, 41.76], [2.49, 5.96, 40.7], [0.22, 9.82, 38.89], [3.01, 7.9, 37.87], [0.18, 5.96, 36.81], [2.53, 9.82, 35.0], [0.7, 7.9, 33.99], [2.52, 6.0, 32.89], [4.69, 9.88, 31.08], [2.86, 7.9, 30.14], [4.67, 6.0, 29.13], [2.31, 4.07, 50.57], [0.61, 2.1, 49.66], [2.38, 0.19, 48.52], [0.13, 4.02, 46.65], [2.95, 2.1, 45.65], [0.12, 0.16, 44.59], [2.47, 4.02, 42.78], [0.64, 2.1, 41.76], [2.43, 0.16, 40.7], [0.16, 4.02, 38.89], [2.95, 2.1, 37.87], [0.12, 0.16, 36.81], [2.47, 4.02, 35.0], [0.64, 2.1, 33.99], [2.46, 0.19, 32.9], [4.68, 4.07, 31.11], [2.86, 2.11, 30.13], [4.7, 0.22, 29.27], [2.43, 15.68, 50.57], [0.73, 13.71, 49.66], [2.5, 11.8, 48.52], [0.26, 15.63, 46.65], [3.07, 13.71, 45.65], [0.24, 11.77, 44.59], [2.59, 15.63, 42.78], [0.76, 13.71, 41.76], [2.55, 11.77, 40.7], [0.28, 15.63, 38.89], [3.07, 13.71, 37.87], [0.24, 11.77, 36.81], [2.59, 15.63, 35.0], [0.76, 13.71, 33.99], [2.57, 11.79, 32.88], [4.74, 15.63, 31.21], [2.91, 13.73, 30.17], [4.51, 11.77, 29.04]], "largest_force_eV_per_A": 0.026}, "notes_on_the_results": {"warnings": ["In r²SCAN's narrower gaps the two crystals' bands overlap, so charge that passes between them may make the offsets too small.", "The joined cell has rearranged, moving an atom of F in SrNiF₆ by 1.2 Å, and another search could end elsewhere."]}, "run_times": ["structure search with the learned potential PET-MAD and D3 (198 atoms): 774 s on 16 vCPUs (AMD EPYC).", "r²SCAN+rVV10 potentials and edges of a bulk crystal in our DFT code, 2 runs (3 to 8 atoms): 4 to 7 s each on 16 vCPUs (AMD EPYC).", "HSE06 band edges of a bulk crystal in our DFT code, 2 runs (3 to 8 atoms): 7 s each on 16 vCPUs (AMD EPYC).", "r²SCAN+rVV10 relaxation of a slab in our DFT code, 4 runs (54 to 198 atoms): 106 to 3,860 s each on 16 vCPUs (AMD EPYC).", "r²SCAN+rVV10 single point of a slab in our DFT code, 3 runs (54 to 198 atoms): 51 to 642 s each on 16 vCPUs (AMD EPYC)."]}